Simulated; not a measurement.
{"material": "Pnma TcP₃(100) on Pnna BiTaO₄(110)", "family": "junctions of semiconductors and insulators", "design": {"substrate": "BiTaO4", "film": "TcP3", "fit": 1}, "method": "One abrupt interface between two stoichiometric slabs in vacuum, at 0 K, with the film strained to the substrate. Indices are on the axes of each space group's standard setting. Each crystal was relaxed beforehand in r²SCAN+rVV10 in VASP. The learned potential PET-MAD ranked its faces and endings, and with D3 chose the arrangement, and but for magnetic metals and some other magnets set the film's thinning and inner displacements and each slab's far face, which DFT holds as they are. r²SCAN+rVV10 in our DFT code (PAW, 480 eV, dipole correction) relaxed up to 6 Å on each side of the interface, and the same atoms of each slab alone, for up to three pairs of endings. The values are those of the pair with the highest work of separation less the cost of its two cuts, which is the potential's less what the bare slabs gain in DFT. Band edges are those of the unstrained bulk crystals in HSE06, plus any spin–orbit shift from r²SCAN in VASP, lined up by the atoms' potentials in each slab's middle, and followed to the interface along any field there.", "check_against_measurements": {"summary": "The valence offsets were compared with published measurements on 103 pairs, whatever face was measured, and the conduction offsets on 40, many of them derived from measured gaps. They were 0.91 and 0.93 eV off (root mean square). Half of the valence offsets were within 0.38 eV, but 19 missed by over 1 eV, and the worst by 3.9 eV. Sorted afterwards, those with a face that is said to be made neutral by a partly filled plane, or with a warning of a field, did no better than predicting no change, and those with a gap of over 6 eV were about 1.2 eV off. The work and the dipole are unchecked. About a fifth of the library was added after this comparison: most of its magnets, ordered alloys and semimetals, every crystal of over 24 atoms, and those with Pr, Nd or a noble gas.", "properties": {"valence offset": {"bar": "missed, with a mean error in a change of 0.92 eV, against a bar of 0.35 and 1.76 for predicting no change", "least_change_taken_as_resolved": "0.95 eV"}, "conduction offset": {"bar": "missed, with a mean error in a change of 0.70 eV, against a bar of 0.35 and 1.42 for predicting no change", "least_change_taken_as_resolved": "0.95 eV"}}}, "warnings": ["Nothing tests how far the two crystals would react in time, or whether this interface could be grown. Other faces, endings or oxygen contents can give very different values."], "caution": "Some of these results are doubtful; see the notes after them.", "substrate": {"formula": "BiTaO4", "space_group": "Pnna", "lattice_lengths_A": [5.634, 11.756, 4.963], "face": "(110)", "cells_in_the_ending": 1, "outer_planes_before_relaxing": "O, O at 0.6 Å, O at 0.9 Å, Ta at 1.4 Å (the cut goes through a plane of TaO₂, and leaves it partly filled, with O)", "on_the_relaxed_bare_face": "each element's outermost atom lies at a depth of 0.0 Å for O, 0.9 Å for Bi and 1.3 Å for Ta", "hse06_gap_eV": 4.21, "r2scan_rvv10_gap_without_spin_orbit_coupling_eV": 3.47, "spin_orbit_coupling_included": true, "bare_ionisation_energy_eV": 7.58, "bare_electron_affinity_eV": 3.36}, "film": {"formula": "TcP3", "space_group": "Pnma", "lattice_lengths_A": [15.343, 3.106, 5.129], "face": "(100)", "cells_in_the_ending": 1, "outer_planes_before_relaxing": "P, Tc at 0.9 Å, P at 1.4 Å, P at 3.0 Å", "on_the_relaxed_bare_face": "each element's outermost atom lies at a depth of 0.0 Å for P and 1.0 Å for Tc", "note": "The lattice lengths are the unstrained crystal's, and the bare levels the strained film's.", "hse06_gap_eV": 0.95, "r2scan_rvv10_gap_without_spin_orbit_coupling_eV": 0.52, "spin_orbit_coupling_included": true, "bare_ionisation_energy_eV": 5.49, "bare_electron_affinity_eV": 4.54}, "fit": "4 cells of TcP₃(100) on 1 of BiTaO₄(110), with [001] along [001], in 64.7 Å² and 192 atoms; the film is strained by +4.9% and −3.2% in the plane and +0.5% along its normal", "values": {"valence_offset_eV": 2.19, "conduction_offset_eV": -1.08, "work_of_separation_J_per_m2": 1.32, "shortest_distance_across_A": 1.54, "interface_dipole_eV": 0.1, "alignment": "straddling (type I), with the lower conduction edge in TcP₃ and the higher valence edge in TcP₃"}, "standard_errors": {"work_of_separation_J_per_m2": 0.08, "valence_offset_eV": 0.08, "conduction_offset_eV": 0.08, "interface_dipole_eV": 0.22, "shortest_distance_across_A": 0.03}, "definitions": {"valence_offset_eV": "The film's valence edge less the substrate's.", "conduction_offset_eV": "The film's conduction edge less the substrate's.", "work_of_separation_J_per_m2": "The energy to part the interface into two relaxed slabs, with the film still strained.", "shortest_distance_across_A": "The shortest distance between an atom of the substrate and one of the film.", "interface_dipole_eV": "How far joining raises the film's levels against the substrate's, from where a common vacuum level puts them.", "standard_errors": "Rough allowances for tied endings, a field in a slab, charge in r²SCAN's bands or a semimetal's gap on the k-mesh. They aren't statistical, and leave out the method's own error."}, "search": ["the learned potential PET-MAD, with D3's dispersion, relaxed 64 placings of 2 pairs of endings, and has a work of separation of 1.40 J/m² for this one", "BiTaO₄ ends, before relaxing and in one cell of its face, in O, O at 0.6 Å, O at 0.9 Å, Ta at 1.4 Å (the cut goes through a plane of TaO₂, and leaves it partly filled, with O)", "TcP₃ ends, before relaxing and in one cell of its face, in P, Tc at 0.9 Å, P at 1.4 Å, P at 3.0 Å"], "other_endings": ["in the same DFT with BiTaO₄ ending in O, O at 0.3 Å, TaO at 1.0 Å, O at 1.2 Å (the cut goes through a plane of O₂, and leaves it partly filled, with O), which ranks 0.03 J/m² behind: valence offset +2.35 eV, conduction offset −0.91 eV, dipole −0.33 eV and work of separation 1.49 J/m², with a bare ionisation energy of 8.17 eV for BiTaO₄ and P–O nearest across (its joined cell's furthest atom, of Bi, moved 0.81 Å; less sure, for next to no gap in the joined cell, states deep in a bare slab's gap and a rearranged bare slab)", "another pair of endings ties with the first, in this ranking or in the potential's alone, so its values could have come first"], "bonding": "shortest distance across 1.54 Å (P–O, the film's atom first); contacts within 1.17 times their covalent radii and 0.7 Å of both atoms' shortest: P–O 1.5 per nm² at 1.54 Å, Tc–O 3.1 per nm² at 2.10–2.23 Å, P–Bi 3.1 per nm² at 2.79–2.93 Å, Tc–Bi 1.5 per nm² at 3.02 Å", "structure": {"cell_A": [[4.963, 0.0, 0.0], [0.0, 13.036, 0.0], [0.0, 0.0, 57.6]], "symbols": "O O O Ta O Bi Bi O O Ta O O O O Ta O O Bi Bi O O Ta O O O O Ta O O Bi Bi O O Ta O O O O Ta O O Bi Bi O O Ta O O O O Ta O O Bi Bi O O Ta O O O O Ta O O Bi Bi O O Ta O O O O Ta O O Bi Bi O O Ta O O O O Ta O O Bi Bi O Ta O O O P Tc P P P P Tc P P Tc P P P P Tc P P Tc P P P P Tc P P Tc P P P P Tc P P Tc P P P P Tc P P Tc P P P P Tc P P Tc P P P P Tc P P Tc P P P P Tc P P Tc P P P P Tc P P Tc P P P P Tc P P Tc P P P P Tc P P Tc P P P P Tc P", "substrate_atoms": 96, "positions_from_the_learned_potential_A": [[0.33, 6.96, 6.63], [2.77, 7.68, 7.47], [2.07, 4.62, 7.33], [1.55, 6.36, 7.96], [0.63, 11.39, 8.11], [4.55, 8.73, 7.5], [1.24, 3.18, 8.57], [0.46, 7.68, 9.1], [0.18, 4.95, 9.15], [1.28, 11.92, 9.67], [2.55, 6.12, 9.7], [2.14, 0.59, 9.59], [2.87, 3.33, 9.88], [2.46, 10.62, 10.28], [3.78, 5.04, 10.6], [4.8, 12.25, 10.86], [4.73, 9.52, 10.93], [1.17, 8.03, 11.19], [3.47, 1.34, 11.11], [4.56, 6.51, 11.58], [4.95, 3.73, 11.65], [3.73, 10.77, 11.92], [2.55, 4.85, 12.21], [2.76, 12.54, 12.31], [1.99, 2.02, 12.51], [2.49, 9.66, 12.82], [1.24, 3.77, 13.08], [0.04, 10.88, 13.34], [0.44, 8.12, 13.44], [3.84, 6.7, 13.77], [1.36, 0.18, 13.77], [0.44, 5.27, 14.11], [0.04, 2.51, 14.21], [1.24, 9.62, 14.46], [2.45, 3.68, 14.77], [2.04, 11.36, 14.99], [2.92, 0.81, 15.09], [2.52, 8.5, 15.32], [3.72, 2.55, 15.62], [4.93, 9.66, 15.88], [4.52, 6.91, 15.98], [1.12, 5.48, 16.31], [3.6, 12.0, 16.31], [4.52, 4.05, 16.65], [4.93, 1.29, 16.75], [3.72, 8.41, 17.0], [2.52, 2.46, 17.31], [2.92, 10.14, 17.53], [2.04, 12.63, 17.64], [2.45, 7.28, 17.86], [1.24, 1.33, 18.17], [0.04, 8.44, 18.42], [0.44, 5.69, 18.52], [3.84, 4.26, 18.85], [1.36, 10.78, 18.85], [0.44, 2.83, 19.19], [0.04, 0.08, 19.29], [1.24, 7.19, 19.54], [2.45, 1.24, 19.85], [2.04, 8.93, 20.07], [2.92, 11.41, 20.18], [2.52, 6.06, 20.4], [3.72, 0.11, 20.71], [4.93, 7.23, 20.96], [4.52, 4.47, 21.06], [1.12, 3.04, 21.39], [3.6, 9.56, 21.39], [4.52, 1.62, 21.73], [4.93, 11.9, 21.83], [3.73, 5.95, 22.09], [2.44, 0.15, 22.37], [2.94, 7.73, 22.7], [2.54, 10.47, 23.09], [2.55, 4.86, 23.08], [1.23, 12.0, 23.19], [0.14, 6.03, 23.45], [0.48, 3.22, 23.59], [3.77, 1.9, 23.88], [1.47, 8.06, 24.21], [0.08, 0.16, 24.24], [0.13, 10.41, 24.02], [1.13, 4.77, 24.72], [2.22, 12.13, 25.01], [1.97, 6.39, 25.43], [2.91, 9.14, 25.58], [2.27, 3.5, 25.67], [3.59, 10.78, 25.07], [4.7, 4.64, 25.93], [4.32, 1.84, 26.04], [0.76, 0.28, 26.51], [3.56, 7.04, 27.54], [4.46, 11.59, 26.51], [3.55, 3.36, 27.11], [3.03, 5.0, 28.11], [2.86, 2.09, 28.26], [0.39, 3.29, 28.1], [0.5, 1.7, 50.97], [3.96, 0.07, 50.04], [2.25, 1.7, 49.72], [4.9, 0.07, 48.04], [1.39, 1.7, 47.66], [3.98, 0.07, 46.04], [2.37, 1.7, 45.54], [0.74, 0.09, 44.66], [3.22, 1.72, 43.34], [4.85, 0.07, 42.46], [1.5, 1.7, 41.96], [3.84, 0.05, 40.34], [2.39, 1.68, 39.94], [4.73, 0.02, 38.32], [1.38, 1.65, 37.82], [3.01, 0.0, 36.94], [0.53, 1.63, 35.62], [3.87, 0.02, 34.74], [2.25, 1.65, 34.24], [4.85, 0.0, 32.66], [1.34, 1.59, 32.22], [3.95, 12.98, 30.67], [2.29, 1.42, 30.17], [0.69, 12.98, 29.36], [0.5, 4.96, 50.97], [3.96, 3.33, 50.04], [2.25, 4.96, 49.72], [4.9, 3.33, 48.04], [1.39, 4.96, 47.66], [3.98, 3.33, 46.04], [2.37, 4.96, 45.54], [0.74, 3.35, 44.66], [3.22, 4.98, 43.34], [4.85, 3.33, 42.46], [1.5, 4.96, 41.96], [3.84, 3.31, 40.34], [2.39, 4.94, 39.94], [4.73, 3.28, 38.32], [1.38, 4.91, 37.82], [3.01, 3.26, 36.94], [0.53, 4.89, 35.62], [3.87, 3.28, 34.74], [2.25, 4.91, 34.23], [4.85, 3.29, 32.61], [1.34, 4.97, 32.2], [3.78, 3.32, 30.69], [2.28, 5.19, 30.16], [0.81, 3.32, 29.6], [0.5, 8.22, 50.97], [3.96, 6.59, 50.04], [2.25, 8.22, 49.72], [4.9, 6.59, 48.04], [1.39, 8.22, 47.66], [3.98, 6.59, 46.04], [2.37, 8.21, 45.54], [0.74, 6.61, 44.66], [3.22, 8.24, 43.34], [4.85, 6.59, 42.46], [1.5, 8.22, 41.96], [3.84, 6.57, 40.34], [2.39, 8.2, 39.94], [4.73, 6.54, 38.32], [1.38, 8.17, 37.82], [3.01, 6.52, 36.94], [0.53, 8.15, 35.62], [3.87, 6.54, 34.74], [2.26, 8.18, 34.24], [4.88, 6.58, 32.69], [1.37, 8.2, 32.22], [3.94, 6.65, 30.74], [2.28, 8.19, 30.14], [0.63, 6.65, 29.35], [0.5, 11.48, 50.97], [3.96, 9.85, 50.04], [2.25, 11.48, 49.72], [4.9, 9.85, 48.04], [1.39, 11.48, 47.66], [3.98, 9.85, 46.04], [2.37, 11.47, 45.54], [0.74, 9.87, 44.66], [3.22, 11.5, 43.34], [4.85, 9.85, 42.46], [1.5, 11.48, 41.96], [3.84, 9.83, 40.34], [2.39, 11.46, 39.94], [4.73, 9.8, 38.32], [1.38, 11.43, 37.82], [3.01, 9.78, 36.94], [0.53, 11.41, 35.62], [3.87, 9.8, 34.74], [2.26, 11.42, 34.25], [4.83, 9.79, 32.59], [1.33, 11.4, 32.24], [3.99, 9.79, 30.5], [2.27, 11.39, 30.24], [0.76, 9.82, 29.2]], "relaxed_positions_A": [[0.33, 6.96, 6.63], [2.77, 7.68, 7.47], [2.07, 4.62, 7.33], [1.55, 6.36, 7.96], [0.63, 11.39, 8.11], [4.55, 8.73, 7.5], [1.24, 3.18, 8.57], [0.46, 7.68, 9.1], [0.18, 4.95, 9.15], [1.28, 11.92, 9.67], [2.55, 6.12, 9.7], [2.14, 0.59, 9.59], [2.87, 3.33, 9.88], [2.46, 10.62, 10.28], [3.78, 5.04, 10.6], [4.8, 12.25, 10.86], [4.73, 9.52, 10.93], [1.17, 8.03, 11.19], [3.47, 1.34, 11.11], [4.56, 6.51, 11.58], [4.95, 3.73, 11.65], [3.73, 10.77, 11.92], [2.55, 4.85, 12.21], [2.76, 12.54, 12.31], [1.99, 2.02, 12.51], [2.49, 9.66, 12.82], [1.24, 3.77, 13.08], [0.04, 10.88, 13.34], [0.44, 8.12, 13.44], [3.84, 6.7, 13.77], [1.36, 0.18, 13.77], [0.44, 5.27, 14.11], [0.04, 2.51, 14.21], [1.24, 9.62, 14.46], [2.45, 3.68, 14.77], [2.04, 11.36, 14.99], [2.92, 0.81, 15.09], [2.52, 8.5, 15.32], [3.72, 2.55, 15.62], [4.93, 9.66, 15.88], [4.52, 6.91, 15.98], [1.12, 5.48, 16.31], [3.6, 12.0, 16.31], [4.52, 4.05, 16.65], [4.93, 1.29, 16.75], [3.72, 8.41, 17.0], [2.52, 2.46, 17.31], [2.92, 10.14, 17.53], [2.04, 12.63, 17.64], [2.45, 7.28, 17.86], [1.24, 1.33, 18.17], [0.04, 8.44, 18.42], [0.44, 5.69, 18.52], [3.84, 4.26, 18.85], [1.36, 10.78, 18.85], [0.44, 2.83, 19.19], [0.04, 0.08, 19.29], [1.24, 7.19, 19.54], [2.45, 1.24, 19.85], [2.04, 8.93, 20.07], [2.92, 11.41, 20.18], [2.52, 6.06, 20.4], [3.72, 0.11, 20.71], [4.93, 7.23, 20.96], [4.52, 4.47, 21.06], [1.12, 3.04, 21.39], [3.6, 9.56, 21.39], [4.52, 1.62, 21.73], [4.93, 11.9, 21.83], [3.72, 5.96, 22.1], [2.44, 0.13, 22.35], [2.94, 7.73, 22.69], [2.53, 10.45, 23.09], [2.53, 4.86, 23.05], [1.23, 11.99, 23.21], [0.12, 6.04, 23.45], [0.46, 3.22, 23.56], [3.78, 1.86, 23.9], [1.51, 8.11, 24.25], [0.06, 0.11, 24.25], [0.15, 10.41, 24.05], [1.12, 4.78, 24.7], [2.26, 12.16, 25.01], [1.98, 6.38, 25.41], [2.92, 9.2, 25.63], [2.26, 3.48, 25.6], [3.64, 10.84, 25.13], [4.7, 4.65, 25.91], [4.35, 1.83, 26.02], [0.83, 0.32, 26.61], [3.64, 7.01, 27.57], [4.49, 11.62, 26.6], [3.52, 3.37, 27.05], [3.04, 4.94, 28.12], [2.82, 2.07, 28.17], [0.33, 3.23, 28.05], [0.53, 1.52, 51.0], [3.99, -0.11, 50.08], [2.28, 1.52, 49.75], [4.93, -0.11, 48.08], [1.43, 1.52, 47.7], [4.01, -0.11, 46.08], [2.4, 1.51, 45.58], [0.78, -0.09, 44.7], [3.26, 1.54, 43.38], [4.88, -0.11, 42.5], [1.53, 1.52, 41.99], [3.88, -0.13, 40.37], [2.42, 1.5, 39.98], [4.76, -0.16, 38.36], [1.42, 1.47, 37.86], [3.04, -0.18, 36.98], [0.56, 1.45, 35.66], [3.9, -0.16, 34.78], [2.28, 1.45, 34.27], [4.83, -0.16, 32.55], [1.39, 1.48, 32.22], [3.87, 12.82, 30.48], [2.36, 1.75, 30.19], [0.97, 12.85, 29.49], [0.53, 4.78, 51.0], [3.99, 3.15, 50.08], [2.28, 4.78, 49.75], [4.93, 3.15, 48.08], [1.43, 4.78, 47.7], [4.01, 3.14, 46.08], [2.4, 4.77, 45.58], [0.78, 3.17, 44.7], [3.26, 4.8, 43.38], [4.88, 3.14, 42.5], [1.53, 4.78, 41.99], [3.88, 3.13, 40.37], [2.42, 4.76, 39.98], [4.76, 3.1, 38.36], [1.42, 4.73, 37.86], [3.04, 3.08, 36.98], [0.56, 4.71, 35.66], [3.9, 3.1, 34.78], [2.29, 4.73, 34.3], [4.93, 3.13, 32.72], [1.42, 4.76, 32.29], [3.96, 3.24, 30.79], [2.35, 4.84, 30.24], [0.75, 3.22, 29.53], [0.53, 8.04, 51.0], [3.99, 6.41, 50.08], [2.28, 8.04, 49.75], [4.93, 6.41, 48.08], [1.43, 8.04, 47.7], [4.01, 6.4, 46.08], [2.4, 8.03, 45.58], [0.78, 6.43, 44.7], [3.26, 8.06, 43.38], [4.88, 6.4, 42.5], [1.53, 8.04, 41.99], [3.88, 6.38, 40.37], [2.42, 8.02, 39.98], [4.76, 6.36, 38.36], [1.42, 7.99, 37.86], [3.04, 6.34, 36.98], [0.56, 7.97, 35.66], [3.9, 6.36, 34.78], [2.29, 7.98, 34.29], [4.92, 6.37, 32.72], [1.42, 7.98, 32.27], [4.02, 6.39, 30.75], [2.38, 7.88, 30.17], [0.72, 6.39, 29.37], [0.53, 11.3, 51.0], [3.99, 9.67, 50.08], [2.28, 11.3, 49.75], [4.93, 9.67, 48.08], [1.43, 11.3, 47.7], [4.01, 9.66, 46.08], [2.4, 11.29, 45.58], [0.78, 9.69, 44.7], [3.26, 11.32, 43.38], [4.88, 9.66, 42.5], [1.53, 11.3, 41.99], [3.88, 9.64, 40.37], [2.42, 11.27, 39.98], [4.76, 9.62, 38.36], [1.42, 11.25, 37.86], [3.04, 9.6, 36.98], [0.56, 11.22, 35.66], [3.9, 9.62, 34.78], [2.28, 11.24, 34.26], [4.89, 9.58, 32.66], [1.37, 11.21, 32.2], [4.05, 9.49, 30.61], [2.3, 10.9, 30.19], [0.74, 9.45, 29.17]], "largest_force_eV_per_A": 0.107}, "notes_on_the_results": {"warnings": ["BiTaO₄'s bare levels, and so the dipole, are those of its partly filled plane, and may be far from a real surface's. So may the line-up, where the crystals hardly bond.", "Alone, the slab of TcP₃ has states deep in its gap, as a face that isn't fully reconstructed does. Its bare levels, the dipole and the work may therefore be far from a real surface's, and so may the line-up where the crystals hardly bond.", "The joined cell has next to no gap in r²SCAN, so the offsets depend on how the states there are filled.", "The crystals have begun to react or mix, and the values include that. These atoms have lost at least half of their shortest bonds to their own crystal, and are bonded to the other: 1 Bi of BiTaO₄ (from O to P).", "Alone, the slab of BiTaO₄ has rearranged, moving an atom of Bi by 1.4 Å. Its bare levels are that slab's, and the work is measured against it."]}, "run_times": ["structure search with the learned potential PET-MAD and D3 (192 atoms): 531 s on 16 vCPUs (AMD EPYC).", "r²SCAN+rVV10 potentials and edges of a bulk crystal in our DFT code, 2 runs (16 to 24 atoms): 4 to 6 s each on 16 vCPUs (AMD EPYC).", "HSE06 band edges of a bulk crystal in our DFT code (24 atoms): 16 s on 60 vCPUs (AMD EPYC).", "HSE06 band edges of a bulk crystal in our DFT code (16 atoms): 11 s on 16 vCPUs (AMD EPYC).", "r²SCAN+rVV10 relaxation of a slab in our DFT code, 6 runs (96 to 192 atoms): 153 to 4,241 s each on 16 vCPUs (Intel Xeon).", "r²SCAN+rVV10 single point of a slab in our DFT code, 5 runs (96 to 192 atoms): 48 to 620 s each on 16 vCPUs (AMD EPYC, Intel Xeon)."]}